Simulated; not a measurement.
{"formula": "NiTa4S8", "space_group": "P6_3/mmc", "property": "Bader charges", "method": {"name": "r²SCAN, with Bader's analysis of the density", "program": "our DFT code", "known_error": "In our tests on over 100 crystals, our DFT code's and VASP's mean charges of an element differed by 0.01 e in the median, and by about 0.3 e at most, in perchlorates, where our DFT code's match a calculation with all the electrons."}, "notes": ["Sites are numbered by element in the order of the structure's list, and are given only where an element's atoms differ by 0.05 e or more.", "A Bader charge is not an oxidation state: in a salt it's usually smaller, and in an alloy it also counts how the atoms share the space.", "Our own script averages the atoms' charges, and gives any maximum of the density on a bond between two like atoms of a non-metal or metalloid to those atoms.", "Electrons between the atoms, as in an electride, count as an atom's unless the density has a maximum there.", "The values leave out spin–orbit coupling.", "The remaining notes are on the crystal's structure and ground state.", "Without a U, r²SCAN can turn an insulating sulfide or selenide with moments into a metal, as r²SCAN did GaV₄S₈ in our tests, though most such metals had no gap in HSE06 either.", "r²SCAN can give a metal moments that are too large, or that the real one lacks, and can choose the wrong order."], "caution": "The crystal's structure or ground state is in some doubt; see the notes after the results.", "values": {"mean_charges_e": {"Ni": 0.81, "Ta": 1.74, "S": -0.97}, "charges_of_unlike_sites_e": {"S1": -0.93, "S2": -0.99}, "mean_basin_volumes_Å3": {"Ni": 10.4, "Ta": 12.9, "S": 21.1}}, "structure": {"cell": {"a": 6.658, "c": 12.035}, "sites": [["Ni", "2a", 0, 0, 0], ["Ta", "2b", 0, 0, 0.25], ["Ta", "6h", 0.4929, 0.9858, 0.25], ["S", "4f", "1/3", "2/3", 0.117], ["S", "12k", 0.1672, 0.3344, 0.6216]], "relaxed_in": "r²SCAN", "starting_structure": "a guess, made by putting other elements into another crystal's structure, and relaxing or resizing it with learned potentials"}, "ground_state": {"method": "r²SCAN", "program": "our DFT code", "energy_above_hull_meV_per_atom": 0, "magnetic_order": "ferromagnetic"}, "notes_on_the_results": {"notes": ["The remaining notes are on the crystal's structure and ground state.", "Learned potentials relaxed some other structures of this formula and put them higher, and DFT didn't calculate them, so one may still be lower."]}, "run_times": {"this_property": ["Our DFT code, r²SCAN single point with Bader charges (26 atoms, 256 k-points, spin-polarised): 68 s on 16 vCPUs (AMD EPYC)."]}}